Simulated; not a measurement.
{"series": "Adsorption of ZrCl4 on amorphous Al₂O₃", "what_changes": "how the surface is ended", "about": "These values are gathered from the members' own records, and the series may have further members that aren't given here. A pair of members is compared in the methods that have both. The methods disagree on it if two put it in opposite orders, each by more than any stated margin, and it's otherwise too close to tell if one is within that margin. Signs are counted likewise. A percentage is null where the mean size is within the margin. Agreement between methods doesn't show that they're right.", "quantities": [{"quantity": "adsorption energy, in eV", "methods_and_checks": ["Plane-wave PAW DFT, with one adsorbate in a periodic slab's cell. A learned potential proposed the poses, r²SCAN+rVV10 relaxed the best, and the other functionals took its lowest structure, which they relaxed again on metals and left as it was elsewhere, so another form may be lower in them. Each value is for the lowest structure found in which the adsorbate stays whole, counted from the clean slab and the free adsorbate, and is negative for binding. A member that reacted in every start, or in effect in its lowest structure, is missing. Reactions weren't searched for and no barrier was calculated, so a member with no remark on a lower product may be only metastable too. Members can also differ in their cell, as each one's coverage shows, and unlike surfaces in their slab's thickness and in how fully they're ended."], "members": [{"member": "bare amorphous Al₂O₃", "note": "0.9 per nm²; Zr bonded to the surface's O at 2.15 Å; the search also met a lower product of a reaction, at -3.21 eV in r²SCAN+rVV10; its class is unchecked against measurements. ", "r²SCAN+rVV10": -3.1, "rev-vdW-DF2": -2.76, "RPBE-D3": -2.48, "HSE06-D3": -3.28, "ωB97M-V": -3.16}, {"member": "amorphous Al₂O₃ with 7.2 F per nm²", "note": "0.9 per nm²; Zr bonded to the surface's O at 1.88 Å, with 3 Al–O and 1 Al–F bonds of the slab opened, reaching below the outermost atoms, in effect an addition, in which the metal has largely pulled an O out of the surface; counted from a metastable form of the clean slab; its class is unchecked against measurements", "r²SCAN+rVV10": -1.81, "rev-vdW-DF2": -1.47, "RPBE-D3": -1.35, "HSE06-D3": -2.04, "ωB97M-V": -1.87}, {"member": "amorphous Al₂O₃ with 7.2 OH per nm²", "note": "0.9 per nm²; Zr bonded to the surface's O at 2.23 Å, hydrogen-bonded, with 1 O–H bond of the slab opened; counted from a metastable form of the clean slab; its class is unchecked against measurements", "r²SCAN+rVV10": -2.61, "rev-vdW-DF2": -2.18, "RPBE-D3": -1.92, "HSE06-D3": -2.76, "ωB97M-V": -2.81}], "agreement": {"margin": 0.05, "all methods": {"on_each_member's_sign": {"agree": 3, "disagree": 0}, "on_each_pair's_order": {"agree": 3, "disagree": 0}}, "rev-vdW-DF2 against r²SCAN+rVV10": {"on_each_member's_sign": {"agree": 3, "disagree": 0}, "on_each_pair's_order": {"agree": 3, "disagree": 0}, "mean_difference": 0.37, "mean_absolute_difference_as_percent_of_the_mean_size": 14.8, "mean_absolute_difference_in_changes_between_members_as_percent_of_their_mean_size": 7.0}, "RPBE-D3 against r²SCAN+rVV10": {"on_each_member's_sign": {"agree": 3, "disagree": 0}, "on_each_pair's_order": {"agree": 3, "disagree": 0}, "mean_difference": 0.59, "mean_absolute_difference_as_percent_of_the_mean_size": 23.5, "mean_absolute_difference_in_changes_between_members_as_percent_of_their_mean_size": 17.8}, "HSE06-D3 against r²SCAN+rVV10": {"on_each_member's_sign": {"agree": 3, "disagree": 0}, "on_each_pair's_order": {"agree": 3, "disagree": 0}, "mean_difference": -0.187, "mean_absolute_difference_as_percent_of_the_mean_size": 7.4, "mean_absolute_difference_in_changes_between_members_as_percent_of_their_mean_size": 6.2}, "ωB97M-V against r²SCAN+rVV10": {"on_each_member's_sign": {"agree": 3, "disagree": 0}, "on_each_pair's_order": {"agree": 3, "disagree": 0}, "mean_difference": -0.107, "mean_absolute_difference_as_percent_of_the_mean_size": 4.3, "mean_absolute_difference_in_changes_between_members_as_percent_of_their_mean_size": 10.9}}}]}